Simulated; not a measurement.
{"formula": "Zr6Zn23As", "space_group": "Fm-3m", "property": "Bader charges", "method": {"name": "r²SCAN, with Bader's analysis of the density", "program": "our DFT code", "known_error": "In our tests on over 100 crystals, our DFT code's and VASP's mean charges of an element differed by 0.01 e in the median, and by about 0.3 e at most, in perchlorates, where our DFT code's match a calculation with all the electrons."}, "notes": ["Sites are numbered by element in the order of the structure's list, and are given only where an element's atoms differ by 0.05 e or more.", "A Bader charge is not an oxidation state: in a salt it's usually smaller, and in an alloy it also counts how the atoms share the space.", "Our own script averages the atoms' charges, and gives any maximum of the density on a bond between two like atoms of a non-metal or metalloid to those atoms.", "Electrons between the atoms, as in an electride, count as an atom's unless the density has a maximum there."], "values": {"mean_charges_e": {"Zr": 1.44, "Zn": -0.3, "As": -1.76}, "charges_of_unlike_sites_e": {"Zn1": -0.05, "Zn2": -0.32, "Zn3": -0.26, "Zn4": -0.35}, "mean_basin_volumes_Å3": {"Zr": 15.3, "Zn": 15.2, "As": 23.1}}, "structure": {"cell": {"a": 12.286}, "sites": [["Zr", "24e", 0.2872, 0, 0], ["Zn", "4a", 0, 0, 0], ["Zn", "24d", 0, 0.25, 0.25], ["Zn", "32f", 0.1231, 0.1231, 0.1231], ["Zn", "32f", 0.3326, 0.3326, 0.3326], ["As", "4b", 0.5, 0.5, 0.5]], "relaxed_in": "r²SCAN", "starting_structure": "a guess, made by putting other elements into another crystal's structure, and relaxing or resizing it with learned potentials"}, "ground_state": {"method": "r²SCAN", "program": "our DFT code", "energy_above_hull_meV_per_atom": 0, "magnetic_order": "none"}, "run_times": {"this_property": ["Our DFT code, r²SCAN single point with Bader charges (30 atoms, 6×6×6 k-mesh): 24 s on 16 vCPUs (Intel Xeon)."]}}